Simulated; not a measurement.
{"material": "F-43m CdS(110) on Cmce Ba₂PdF₆(100)", "family": "junctions of semiconductors and insulators", "design": {"substrate": "Ba2PdF6", "film": "CdS F-43m", "fit": 1}, "method": "One abrupt interface between two stoichiometric slabs in vacuum, at 0 K, with the film strained to the substrate. Indices are on the axes of each space group's standard setting. Each crystal was relaxed beforehand in r²SCAN+rVV10 in VASP. The learned potential PET-MAD ranked its faces and endings, and with D3 chose the arrangement, and but for magnetic metals and some other magnets set the film's thinning and inner displacements and each slab's far face, which DFT holds as they are. r²SCAN+rVV10 in our DFT code (PAW, 480 eV, dipole correction) relaxed up to 6 Å on each side of the interface, and the same atoms of each slab alone, for up to three pairs of endings. The values are those of the pair with the highest work of separation less the cost of its two cuts, which is the potential's less what the bare slabs gain in DFT. Band edges are those of the unstrained bulk crystals in HSE06, plus any spin–orbit shift from r²SCAN in VASP, lined up by the atoms' potentials in each slab's middle, and followed to the interface along any field there.", "check_against_measurements": {"summary": "The valence offsets were compared with published measurements on 103 pairs, whatever face was measured, and the conduction offsets on 40, many of them derived from measured gaps. They were 0.91 and 0.93 eV off (root mean square). Half of the valence offsets were within 0.38 eV, but 19 missed by over 1 eV, and the worst by 3.9 eV. Sorted afterwards, those with a face that is said to be made neutral by a partly filled plane, or with a warning of a field, did no better than predicting no change, and those with a gap of over 6 eV were about 1.2 eV off. The work and the dipole are unchecked. About a fifth of the library was added after this comparison: most of its magnets, ordered alloys and semimetals, every crystal of over 24 atoms, and those with Pr, Nd or a noble gas.", "properties": {"valence offset": {"bar": "missed, with a mean error in a change of 0.92 eV, against a bar of 0.35 and 1.76 for predicting no change", "least_change_taken_as_resolved": "0.95 eV"}, "conduction offset": {"bar": "missed, with a mean error in a change of 0.70 eV, against a bar of 0.35 and 1.42 for predicting no change", "least_change_taken_as_resolved": "0.95 eV"}}}, "known_limit": "Our DFT code often warns that a k-mesh, which is shifted off Γ, lacks the crystal's symmetry. For 107 bulk crystals with that warning, the HSE06 gaps were within 0.1 eV of VASP's. Its effect on the slabs is untested.", "warnings": ["Nothing tests how far the two crystals would react in time, or whether this interface could be grown. Other faces, endings or oxygen contents can give very different values."], "caution": "Some of these results are doubtful; see the notes after them.", "substrate": {"formula": "Ba2PdF6", "space_group": "Cmce", "lattice_lengths_A": [17.05, 6.141, 6.14], "face": "(100)", "cells_in_the_ending": 1, "outer_planes_before_relaxing": "F₂, Ba₂ at 1.5 Å, F₄ at 2.9 Å (the cut goes through a plane of F₄, and leaves it partly filled, with F₂)", "on_the_relaxed_bare_face": "each element's outermost atom lies at a depth of 0.0 Å for F, 1.0 Å for Ba and 3.7 Å for Pd", "hse06_gap_eV": 4.02, "r2scan_rvv10_gap_without_spin_orbit_coupling_eV": 2.19, "spin_orbit_coupling_included": true, "bare_ionisation_energy_eV": 7.15, "bare_electron_affinity_eV": 3.13}, "film": {"formula": "CdS", "space_group": "F-43m", "lattice_lengths_A": [5.862, 5.862, 5.862], "face": "(110)", "cells_in_the_ending": 1, "outer_planes_before_relaxing": "CdS, CdS at 2.1 Å", "on_the_relaxed_bare_face": "each element's outermost atom lies at a depth of 0.0 Å for S and 0.7 Å for Cd", "note": "The lattice lengths are the unstrained crystal's, and the bare levels the strained film's.", "hse06_gap_eV": 2.11, "r2scan_rvv10_gap_without_spin_orbit_coupling_eV": 1.5, "spin_orbit_coupling_included": true, "bare_ionisation_energy_eV": 6.73, "bare_electron_affinity_eV": 4.62}, "fit": "3 cells of CdS(110) on 2 of Ba₂PdF₆(100), with [001] along [001], in 75.4 Å² and 174 atoms; the film is strained by +4.7% and −1.2% in the plane and −2.4% along its normal", "values": {"valence_offset_eV": 1.93, "conduction_offset_eV": 0.01, "work_of_separation_J_per_m2": 0.85, "shortest_distance_across_A": 2.26, "interface_dipole_eV": 1.5, "alignment": "between types I and II, as the two conduction edges are nearly level"}, "standard_errors": {}, "definitions": {"valence_offset_eV": "The film's valence edge less the substrate's.", "conduction_offset_eV": "The film's conduction edge less the substrate's.", "work_of_separation_J_per_m2": "The energy to part the interface into two relaxed slabs, with the film still strained.", "shortest_distance_across_A": "The shortest distance between an atom of the substrate and one of the film.", "interface_dipole_eV": "How far joining raises the film's levels against the substrate's, from where a common vacuum level puts them."}, "search": ["the learned potential PET-MAD, with D3's dispersion, relaxed 32 placings, and has a work of separation of 0.89 J/m² for this one", "Ba₂PdF₆ ends, before relaxing and in one cell of its face, in F₂, Ba₂ at 1.5 Å, F₄ at 2.9 Å (the cut goes through a plane of F₄, and leaves it partly filled, with F₂)", "CdS ends, before relaxing and in one cell of its face, in CdS, CdS at 2.1 Å"], "other_endings": [], "bonding": "shortest distance across 2.26 Å (Cd–F, the film's atom first); contacts within 1.17 times their covalent radii and 0.7 Å of both atoms' shortest: Cd–F 4.0 per nm² at 2.26–2.31 Å, S–Ba 6.6 per nm² at 3.16–3.41 Å", "structure": {"cell_A": [[6.14, 0.0, 0.0], [0.0, 12.282, 0.0], [0.0, 0.0, 60.48]], "symbols": "F F Ba Ba F F F F Pd Pd F F F F Ba Ba F F F F Ba Ba F F F F Pd Pd F F F F Ba Ba F F F F Ba Ba F F F F Pd Pd F F F F Ba Ba F F F F Ba Ba F F F F Pd Pd F F F F Ba Ba F F F F Ba Ba F F F F Pd Pd F F F F Ba Ba F F F F Ba Ba F F F F Pd Pd F F F F Ba Ba F F Cd S Cd S Cd S Cd S Cd S Cd S Cd S Cd S Cd S Cd S Cd S Cd S Cd S Cd S Cd S Cd S Cd S Cd S Cd S Cd S Cd S Cd S Cd S Cd S Cd S Cd S Cd S Cd S Cd S Cd S Cd S Cd S Cd S", "substrate_atoms": 108, "positions_from_the_learned_potential_A": [[4.66, 4.65, 6.86], [1.49, 1.49, 6.86], [3.07, 12.28, 8.08], [0.01, 3.07, 8.08], [4.07, 4.06, 9.49], [5.14, 1.0, 9.43], [2.09, 2.08, 9.48], [1.0, 5.14, 9.42], [3.07, 3.07, 10.87], [0.0, 0.0, 10.84], [2.08, 2.09, 12.25], [0.99, 5.16, 12.25], [4.06, 4.05, 12.25], [5.15, 0.98, 12.25], [3.07, 0.0, 13.58], [0.0, 3.07, 13.58], [4.6, 1.57, 15.11], [1.53, 1.5, 15.11], [1.53, 4.57, 15.11], [4.6, 4.64, 15.11], [3.07, 3.07, 16.64], [0.0, 0.0, 16.64], [4.06, 0.98, 17.97], [5.15, 4.05, 17.97], [2.08, 5.16, 17.97], [0.99, 2.09, 17.97], [3.07, 0.0, 19.37], [0.0, 3.07, 19.37], [2.08, 5.16, 20.78], [0.99, 2.09, 20.78], [4.06, 0.98, 20.78], [5.15, 4.05, 20.78], [3.07, 3.07, 22.11], [0.0, 0.0, 22.11], [4.6, 4.64, 23.63], [1.53, 4.57, 23.63], [1.53, 1.5, 23.63], [4.6, 1.57, 23.63], [3.07, 0.0, 25.16], [0.0, 3.07, 25.16], [4.16, 4.14, 26.65], [5.05, 1.12, 26.65], [2.17, 2.24, 26.36], [0.91, 5.24, 26.46], [3.07, 3.07, 27.9], [6.11, 0.01, 27.89], [1.88, 2.08, 29.12], [0.84, 4.96, 29.25], [4.04, 3.78, 29.48], [5.27, 0.89, 29.47], [2.96, 5.98, 30.34], [6.14, 2.98, 30.89], [1.72, 1.53, 32.0], [1.81, 4.33, 31.93], [4.66, 10.79, 6.86], [1.49, 7.63, 6.86], [3.07, 6.14, 8.08], [0.01, 9.21, 8.08], [4.07, 10.2, 9.49], [5.14, 7.14, 9.43], [2.09, 8.22, 9.48], [1.0, 11.29, 9.42], [3.07, 9.21, 10.87], [0.0, 6.14, 10.84], [2.08, 8.23, 12.25], [0.99, 11.3, 12.25], [4.06, 10.19, 12.25], [5.15, 7.12, 12.25], [3.07, 6.14, 13.58], [0.0, 9.21, 13.58], [4.6, 7.71, 15.11], [1.53, 7.64, 15.11], [1.53, 10.71, 15.11], [4.6, 10.78, 15.11], [3.07, 9.21, 16.64], [0.0, 6.14, 16.64], [4.06, 7.12, 17.97], [5.15, 10.19, 17.97], [2.08, 11.3, 17.97], [0.99, 8.23, 17.97], [3.07, 6.14, 19.37], [0.0, 9.21, 19.37], [2.08, 11.3, 20.78], [0.99, 8.23, 20.78], [4.06, 7.12, 20.78], [5.15, 10.19, 20.78], [3.07, 9.21, 22.11], [0.0, 6.14, 22.11], [4.6, 10.78, 23.63], [1.53, 10.71, 23.63], [1.53, 7.64, 23.63], [4.6, 7.71, 23.63], [3.07, 6.14, 25.16], [0.0, 9.21, 25.16], [4.2, 10.35, 26.66], [5.11, 7.22, 26.62], [2.24, 8.41, 26.38], [0.87, 11.44, 26.36], [3.17, 9.24, 27.92], [6.08, 6.12, 27.94], [2.08, 8.13, 29.13], [0.99, 11.13, 29.13], [4.11, 10.06, 29.47], [5.2, 7.06, 29.46], [2.97, 0.05, 30.32], [0.22, 9.14, 30.71], [1.75, 7.48, 31.98], [1.86, 10.71, 31.91], [3.39, 7.06, 52.96], [4.58, 9.1, 53.62], [6.06, 9.1, 51.6], [1.43, 7.05, 51.43], [3.0, 7.04, 49.4], [4.51, 9.08, 49.5], [6.02, 9.07, 47.45], [1.4, 7.02, 47.45], [2.95, 7.02, 45.43], [4.47, 9.07, 45.43], [6.02, 9.07, 43.4], [1.4, 7.02, 43.4], [2.95, 7.02, 41.38], [4.47, 9.07, 41.38], [6.02, 9.07, 39.36], [1.4, 7.02, 39.36], [3.02, 7.01, 37.4], [4.49, 9.09, 37.36], [6.07, 9.1, 35.3], [1.37, 7.02, 35.48], [3.13, 7.08, 33.72], [4.55, 9.1, 33.33], [3.39, 11.15, 52.96], [4.58, 0.91, 53.62], [6.06, 0.91, 51.6], [1.43, 11.14, 51.43], [3.0, 11.13, 49.4], [4.51, 0.9, 49.5], [6.02, 0.88, 47.45], [1.4, 11.11, 47.45], [2.95, 11.11, 45.43], [4.47, 0.88, 45.43], [6.02, 0.88, 43.4], [1.4, 11.11, 43.4], [2.95, 11.11, 41.38], [4.47, 0.88, 41.38], [6.02, 0.88, 39.36], [1.4, 11.11, 39.36], [3.01, 11.16, 37.39], [4.52, 0.92, 37.3], [6.01, 0.94, 35.15], [1.37, 11.18, 35.45], [3.14, 11.15, 33.7], [4.52, 0.93, 33.15], [3.39, 2.96, 52.96], [4.58, 5.01, 53.62], [6.06, 5.0, 51.6], [1.43, 2.96, 51.43], [3.0, 2.94, 49.4], [4.51, 4.99, 49.5], [6.02, 4.97, 47.45], [1.4, 2.93, 47.45], [2.95, 2.93, 45.43], [4.47, 4.97, 45.43], [6.02, 4.97, 43.4], [1.4, 2.93, 43.4], [2.95, 2.93, 41.38], [4.47, 4.97, 41.38], [6.02, 4.97, 39.36], [1.4, 2.93, 39.36], [2.97, 2.94, 37.33], [4.52, 4.97, 37.31], [6.0, 4.99, 35.16], [1.37, 2.97, 35.36], [2.95, 2.96, 33.38], [4.51, 5.01, 33.16]], "relaxed_positions_A": [[4.66, 4.65, 6.86], [1.49, 1.49, 6.86], [3.07, 12.28, 8.08], [0.01, 3.07, 8.08], [4.07, 4.06, 9.49], [5.14, 1.0, 9.43], [2.09, 2.08, 9.48], [1.0, 5.14, 9.42], [3.07, 3.07, 10.87], [0.0, 0.0, 10.84], [2.08, 2.09, 12.25], [0.99, 5.16, 12.25], [4.06, 4.05, 12.25], [5.15, 0.98, 12.25], [3.07, 0.0, 13.58], [0.0, 3.07, 13.58], [4.6, 1.57, 15.11], [1.53, 1.5, 15.11], [1.53, 4.57, 15.11], [4.6, 4.64, 15.11], [3.07, 3.07, 16.64], [0.0, 0.0, 16.64], [4.06, 0.98, 17.97], [5.15, 4.05, 17.97], [2.08, 5.16, 17.97], [0.99, 2.09, 17.97], [3.07, 0.0, 19.37], [0.0, 3.07, 19.37], [2.08, 5.16, 20.78], [0.99, 2.09, 20.78], [4.06, 0.98, 20.78], [5.15, 4.05, 20.78], [3.07, 3.07, 22.11], [0.0, 0.0, 22.11], [4.6, 4.64, 23.63], [1.53, 4.57, 23.63], [1.53, 1.5, 23.63], [4.6, 1.57, 23.63], [3.07, 0.0, 25.16], [0.0, 3.07, 25.16], [4.19, 4.17, 26.65], [5.03, 1.14, 26.65], [2.22, 2.29, 26.28], [0.88, 5.27, 26.41], [3.07, 3.08, 27.86], [6.11, 0.01, 27.86], [1.84, 2.09, 29.04], [0.85, 4.96, 29.21], [4.02, 3.76, 29.46], [5.32, 0.88, 29.46], [2.98, 5.99, 30.32], [6.13, 3.0, 30.9], [1.74, 1.55, 31.92], [1.86, 4.31, 31.84], [4.66, 10.79, 6.86], [1.49, 7.63, 6.86], [3.07, 6.14, 8.08], [0.01, 9.21, 8.08], [4.07, 10.2, 9.49], [5.14, 7.14, 9.43], [2.09, 8.22, 9.48], [1.0, 11.29, 9.42], [3.07, 9.21, 10.87], [0.0, 6.14, 10.84], [2.08, 8.23, 12.25], [0.99, 11.3, 12.25], [4.06, 10.19, 12.25], [5.15, 7.12, 12.25], [3.07, 6.14, 13.58], [0.0, 9.21, 13.58], [4.6, 7.71, 15.11], [1.53, 7.64, 15.11], [1.53, 10.71, 15.11], [4.6, 10.78, 15.11], [3.07, 9.21, 16.64], [0.0, 6.14, 16.64], [4.06, 7.12, 17.97], [5.15, 10.19, 17.97], [2.08, 11.3, 17.97], [0.99, 8.23, 17.97], [3.07, 6.14, 19.37], [0.0, 9.21, 19.37], [2.08, 11.3, 20.78], [0.99, 8.23, 20.78], [4.06, 7.12, 20.78], [5.15, 10.19, 20.78], [3.07, 9.21, 22.11], [0.0, 6.14, 22.11], [4.6, 10.78, 23.63], [1.53, 10.71, 23.63], [1.53, 7.64, 23.63], [4.6, 7.71, 23.63], [3.07, 6.14, 25.16], [0.0, 9.21, 25.16], [4.22, 10.37, 26.64], [5.1, 7.24, 26.6], [2.27, 8.44, 26.33], [0.82, 11.48, 26.28], [3.18, 9.25, 27.89], [6.08, 6.14, 27.92], [2.08, 8.13, 29.09], [1.01, 11.11, 29.05], [4.12, 10.06, 29.45], [5.23, 7.07, 29.44], [2.97, 0.09, 30.27], [0.25, 9.16, 30.73], [1.76, 7.47, 31.93], [1.9, 10.73, 31.83], [3.38, 7.09, 52.95], [4.57, 9.13, 53.6], [6.05, 9.13, 51.58], [1.41, 7.08, 51.42], [2.98, 7.07, 49.39], [4.5, 9.12, 49.48], [6.01, 9.1, 47.43], [1.39, 7.05, 47.43], [2.94, 7.05, 45.41], [4.46, 9.1, 45.41], [6.01, 9.1, 43.39], [1.39, 7.05, 43.39], [2.94, 7.05, 41.36], [4.46, 9.1, 41.36], [6.01, 9.1, 39.34], [1.39, 7.05, 39.34], [3.01, 7.03, 37.4], [4.47, 9.11, 37.33], [6.06, 9.1, 35.31], [1.37, 7.03, 35.45], [3.12, 7.06, 33.71], [4.54, 9.1, 33.3], [3.38, 11.18, 52.95], [4.57, 0.95, 53.6], [6.05, 0.94, 51.58], [1.41, 11.18, 51.42], [2.98, 11.16, 49.39], [4.5, 0.93, 49.48], [6.01, 0.91, 47.43], [1.39, 11.15, 47.43], [2.94, 11.15, 45.41], [4.46, 0.91, 45.41], [6.01, 0.91, 43.39], [1.39, 11.15, 43.39], [2.94, 11.15, 41.36], [4.46, 0.91, 41.36], [6.01, 0.91, 39.34], [1.39, 11.15, 39.34], [2.99, 11.18, 37.38], [4.5, 0.93, 37.27], [6.01, 0.95, 35.16], [1.37, 11.18, 35.4], [3.15, 11.15, 33.67], [4.55, 0.93, 33.1], [3.38, 2.99, 52.95], [4.57, 5.04, 53.6], [6.05, 5.04, 51.58], [1.41, 2.99, 51.42], [2.98, 2.97, 49.39], [4.5, 5.02, 49.48], [6.01, 5.01, 47.43], [1.39, 2.96, 47.43], [2.94, 2.96, 45.41], [4.46, 5.01, 45.41], [6.01, 5.01, 43.39], [1.39, 2.96, 43.39], [2.94, 2.96, 41.36], [4.46, 5.01, 41.36], [6.01, 5.01, 39.34], [1.39, 2.96, 39.34], [2.95, 2.95, 37.32], [4.5, 4.98, 37.28], [6.0, 4.99, 35.17], [1.39, 2.97, 35.29], [2.99, 2.96, 33.34], [4.55, 5.03, 33.11]], "largest_force_eV_per_A": 0.068}, "notes_on_the_results": {"warnings": ["Ba₂PdF₆'s bare levels, and so the dipole, are those of its partly filled plane, and may be far from a real surface's. So may the line-up, where the crystals hardly bond.", "The joined cell has rearranged, moving an atom of F in Ba₂PdF₆ by 2.8 Å, and another search could end elsewhere.", "Alone, the slab of Ba₂PdF₆ has rearranged, moving an atom of F by 2.6 Å. Its bare levels are that slab's, and the work is measured against it."]}, "run_times": ["structure search with the learned potential PET-MAD and D3 (174 atoms): 473 s on 16 vCPUs (AMD EPYC).", "r²SCAN+rVV10 potentials and edges of a bulk crystal in our DFT code, 2 runs (2 to 18 atoms): 8 to 13 s each on 16 vCPUs (AMD EPYC, Intel Xeon).", "HSE06 band edges of a bulk crystal in our DFT code, 2 runs (2 to 18 atoms): 7 to 13 s each on 16 vCPUs (AMD EPYC, Intel Xeon).", "r²SCAN+rVV10 relaxation of a slab in our DFT code, 3 runs (66 to 174 atoms): 54 to 1,715 s each on 16 vCPUs (AMD EPYC).", "r²SCAN+rVV10 single point of a slab in our DFT code, 3 runs (66 to 174 atoms): 54 to 294 s each on 16 vCPUs (AMD EPYC, Intel Xeon)."]}